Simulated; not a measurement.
{"formula": "Na2GdF6", "space_group": "P321", "property": "effective masses", "method": {"name": "r²SCAN without spin–orbit coupling or phonons, as the bare bands' conductivity masses, averaged over each edge's carriers at 300 K", "program": "The DFT code and BoltzTraP2 26.3.1", "known_error": "Our tests don't cover masses that fail their checks, or that are from a gap under 0.1 eV."}, "notes": ["Carrier masses, by BoltzTraP2 on the DFT code's bands in r²SCAN without spin–orbit coupling, whose gap is 0.05 eV. They are averaged over the carriers in all of a band edge's valleys at 300 K, with one relaxation time. The figures in these notes are only a guide, and aren't given as values.", "Values are capped at 50 mₑ. A heavier mass is only rough, and the interpolation's noise can make it far too light.", "The remaining notes are on the crystal's structure and ground state.", "r²SCAN can choose the wrong magnetic order, or give one to a crystal that really has none."], "caution": "Some of these results are doubtful; see the notes after them.", "structure": {"cell": {"a": 6.003, "c": 7.226}, "sites": [["Na", "2d", "1/3", "2/3", 0.449], ["Na", "2d", "1/3", "2/3", 0.9773], ["Gd", "2c", 0, 0, 0.254], ["F", "3e", 0.7502, 0, 0], ["F", "3f", 0.7435, 0, 0.5], ["F", "6g", 0.0151, 0.3873, 0.2336]], "relaxed_in": "r²SCAN", "starting_structure": "a guess, made by putting other elements into another crystal's structure, and relaxing or resizing it with learned potentials"}, "values": {"electron_mass_mₑ": null, "hole_mass_mₑ": null}, "ground_state": {"method": "r²SCAN", "program": "dft", "energy_above_hull_meV_per_atom": 73, "magnetic_order": "antiferromagnetic"}, "notes_on_the_results": {"notes": ["Electrons: 51 mₑ in the ab plane and 5500 along c, with a harmonic mean of 75. Their density-of-states mass, with all bands and valleys, is 27.5 mₑ. At the edge's own wavevector, the next band of its spin lies 0.02 eV higher. Among the states within 0.1 eV of the edge, that vertical distance falls to zero.", "Holes: 84 mₑ in the ab plane and 260 along c, with a harmonic mean of 110. Their density-of-states mass, with all bands and valleys, is 25.4 mₑ. At the edge's own wavevector, the next band of its spin lies 0.19 eV lower. Among the states within 0.1 eV of the edge, that vertical distance falls to about 0.15 eV.", "The magnetic cell is twice as large as the crystal's primitive cell. That folds the bands, so the next band can be the same one, brought from another wavevector.", "With a gap under 0.1 eV the masses are unsure, since a slight error in the levels could close it, or change a light mass greatly.", "The remaining notes are on the crystal's structure and ground state.", "The crystal's relaxation began in space group P321 with 9 atoms in the primitive cell, and didn't keep that symmetry.", "The pattern of the opposed spins is in doubt, since the order that was lowest in rougher runs seems to lack a change of structure by which the ground state gained.", "Against the structure on which the magnetic orders were first compared, the lowest one's relaxation shifts atoms by up to 0.14 Å.", "In r²SCAN, a gap as narrow as this crystal's is often half the real one, or less."]}, "run_times": {"this_property": ["r²SCAN single point with band energies, 7 runs (36 atoms, 288 k-points, spin-polarised): from 1.7 min (bands at 19 k-points) to 6.7 min (bands at 160 k-points) on 16 vCPUs (Intel Xeon), summing to 25 min.", "BoltzTraP2, band interpolation and Boltzmann transport (36 atoms, 38 bands, 30 irreducible k-points): 7 s on 4 vCPUs (AMD EPYC).", "Together these used 6.6 vCPU-hours."]}}